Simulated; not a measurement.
{"property": "how strain changes a point defect's energies", "host": "silicon", "formula": "Si", "defect": "As on a site of Si paired with C on a site of Si", "symbol": "As_Si–C_Si", "method": "Plane-wave PAW DFT in our DFT code, in a supercell of 256 sites with one k-point away from Γ, Gaussian smearing of 0.01 eV and no symmetry, at 0 K and without vibrations, dispersion or spin–orbit coupling. Each charge starts from its own lowest site, structure and spin, which a search of many sites, rebonded shapes and random moves had found in r²SCAN and HSE06, without strain and with an older build. HSE06 relaxed the atoms to 0.005 eV/Å without strain, and to 0.01 at each strain of the series. DD-r²SCAN and r²SCAN each moved the atoms again, without strain. Each method has its own lattice and elastic constants, and its cutoff's middle is 390 eV in HSE06, 450 eV in DD-r²SCAN and 450 eV in r²SCAN. DD-r²SCAN is a dielectric-dependent global hybrid on r²SCAN, whose 8.5% of exact exchange is the inverse of r²SCAN's optical permittivity. G₀W₀ gives only the slope of the host's gap, on r²SCAN's orbitals and lattice and among 6×6×6 k-points, and warned that its gap or screening isn't converged. Each relaxed cell was searched for lower electronic states, with an open shell's net spin held. A strained one starts from the unstrained structure and magnetic order, so another form may come lower under strain. Dipoles come from the stress less the perfect supercell's, averaged over the defect's own symmetry. Charged formation energies have Kumagai and Oba's correction, with r²SCAN's static permittivity and its slope in the strain. Their dipoles take the band edge's own slope, in place of the program's estimated offset.", "known_error": "Against measurements, and as a share of their mean size, HSE06 missed the volumes of 12 dopants in Si, Ge, GaAs and diamond by 20% on average, the pressure shifts of 16 levels in Si, Ge, GaAs and InP by 19%, and the traceless dipoles of 6 defects in Si and diamond by 26%, with every clear sign right. Most of those levels' shifts are largely the band's own. No other host was checked, and so no oxide or nitride.", "definitions": "Strain and stress are positive in tension. The conventional cell's a lies along x and its b in the plane of x and y, and tensors are listed as xx, yy, zz, yz, xz and xy. The elastic dipole is minus the formation energy's slope in the strain, with the atoms' chemical potentials fixed. The relaxation volume is that energy's slope in the pressure, where 1 Å³ is 6.24 meV/GPa. It's the crystal's change of volume at a fixed number of sites. An atom's listed neighbours are only its nearest, and may leave out bonds that are over about a tenth longer. A charged defect's values depend on where its electrons go, and have the Fermi level tied to the valence band's top unless they name the conduction band. Where a strain splits either edge, dipoles and slopes take its mean, while the series takes the highest valence state and the lowest conduction one. Under biaxial strain the crystal is a film on the named plane with a free face, and under uniaxial stress a bar along the named direction with free sides, both by linear elasticity. Slopes are for the printed orientation under each equivalent plane or direction. The series takes at each sign the one that lowers the energy most, as if the defect could turn. Each charge is oriented and turned by itself, so the difference of two charges' printed slopes needn't be a level's.", "notes": ["At the charge +1: In the search this pair lay above its separated parts at every Fermi level, so it isn't bound, and would last only while they can't move.", "At the charge 0: In the search this pair lay above its separated parts at every Fermi level, so it isn't bound, and would last only while they can't move."], "host_crystal": {"space_group": "Fd-3m", "a_b_c_Å": {"HSE06": [5.439, 5.439, 5.439], "DD-r²SCAN": [5.438, 5.438, 5.438], "r²SCAN": [5.444, 5.444, 5.444]}, "volume_per_atom_Å3": {"HSE06": 20.11, "DD-r²SCAN": 20.1, "r²SCAN": 20.17}, "bulk_modulus_GPa": {"HSE06": 98, "DD-r²SCAN": 99, "r²SCAN": 97}, "elastic_constants_in_HSE06_GPa": {"C11": 169, "C12": 63, "C44": 81}, "band_gap_eV": {"HSE06": 1.14, "DD-r²SCAN": 1.13, "r²SCAN": 0.77}, "gap_under_pressure_meV_per_GPa": {"HSE06": -17.8, "DD-r²SCAN": -17.0, "r²SCAN": -17.7, "G₀W₀": -15.4}, "dipole_to_add_per_unit_charge_for_the_conduction_band_in_HSE06_eV": [-1.7, -1.7, -1.7, 0.0, 0.0, 0.0]}, "states": [{"charge": 1, "net_spin_μB": 0, "structure_in_HSE06": {"point_group_within_0.04_Å": "3m", "in_words": "One C has 3 Si at 2.02 Å and 1 As at 2.12 Å, and lies on a site of Si, which in the perfect crystal has 4 neighbours at a mean 2.35 Å. One As has 1 C at 2.12 Å and 3 Si at 2.46 to 2.47 Å, and lies 0.28 Å from a site of Si, which in the perfect crystal has 4 neighbours at a mean 2.35 Å. The host's other largest moves are Si by 0.33 Å, Si by 0.33 Å and Si by 0.33 Å.", "nearest_atoms_Å": ["C -0.61 -0.61 0.61", "As 0.61 0.61 -0.61", "Si -1.76 0.58 1.76", "Si -1.76 -1.76 -0.58", "Si 0.58 -1.76 1.76", "Si 2.12 -0.64 -2.12", "Si -0.64 2.12 -2.12", "Si 2.12 2.11 0.64"]}, "Bader_charges_and_volumes_in_HSE06": "C -2.04 e and 18.0 Å³; As -0.57 e and 25.1 Å³", "elastic_dipole_eV": {"HSE06": [-13.1, -13.1, -13.1, -0.4, -0.4, 0.4], "DD-r²SCAN": [-12.9, -12.9, -12.9, -0.5, -0.5, 0.5], "r²SCAN": [-12.4, -12.4, -12.4, -0.5, -0.5, 0.5]}, "relaxation_volume_Å3": {"HSE06": -21.5, "DD-r²SCAN": -20.9, "r²SCAN": -20.6}, "relaxation_volume_with_the_Fermi_level_at_the_conduction_band_Å3": {"HSE06": -24.3, "DD-r²SCAN": -23.6, "r²SCAN": -23.4}, "slopes_of_the_formation_energy": {"meV_per_%_of_biaxial_strain": {"(0 0 1), (0 1 0), (1 0 0)": {"HSE06": 165, "DD-r²SCAN": 163, "r²SCAN": 158}}, "meV_per_%_of_strain_under_uniaxial_stress": {"[1 1 0], [1 0 -1], [0 1 -1]": {"HSE06": 73, "DD-r²SCAN": 71, "r²SCAN": 68}, "[1 -1 0], [0 1 1], [1 0 1]": {"HSE06": 82, "DD-r²SCAN": 82, "r²SCAN": 79}}}}, {"charge": 0, "net_spin_μB": 1, "structure_in_HSE06": {"point_group_within_0.04_Å": "3m", "in_words": "One C has 3 Si at 1.92 Å, and lies 0.56 Å from a site of Si, which in the perfect crystal has 4 neighbours at a mean 2.35 Å. One As has 3 Si at 2.39 Å and 1 C at 2.82 Å, and lies on a site of Si, which in the perfect crystal has 4 neighbours at a mean 2.35 Å. The host's other largest moves are Si by 0.32 Å, Si by 0.32 Å and Si by 0.32 Å. The largest moments, in μB, are 0.43 on C and 0.11 on As.", "nearest_atoms_Å": ["As -0.81 0.81 0.81", "C 0.81 -0.81 -0.81", "Si -0.59 -1.74 -1.74", "Si 1.74 0.59 -1.74", "Si 1.74 -1.73 0.59", "Si 0.45 2.25 2.25", "Si -2.25 2.25 -0.45", "Si -2.25 -0.45 2.25"]}, "Bader_charges_and_volumes_in_HSE06": "C -2.19 e and 19.2 Å³; As -0.96 e and 28.3 Å³", "elastic_dipole_eV": {"HSE06": [-9.9, -9.9, -9.9, 5.2, -5.2, -5.2], "DD-r²SCAN": [-9.7, -9.7, -9.7, 5.4, -5.4, -5.4], "r²SCAN": [-9.5, -9.5, -9.5, 5.2, -5.2, -5.2]}, "relaxation_volume_Å3": {"HSE06": -16.2, "DD-r²SCAN": -15.7, "r²SCAN": -15.8}, "slopes_of_the_formation_energy": {"meV_per_%_of_biaxial_strain": {"(0 0 1), (0 1 0), (1 0 0)": {"HSE06": 124, "DD-r²SCAN": 123, "r²SCAN": 121}}, "meV_per_%_of_strain_under_uniaxial_stress": {"[1 1 0], [1 0 1], [0 1 -1]": {"HSE06": 114, "DD-r²SCAN": 115, "r²SCAN": 112}, "[1 -1 0], [1 0 -1], [0 1 1]": {"HSE06": 3, "DD-r²SCAN": 0, "r²SCAN": 1}}}}, {"charge": -1, "net_spin_μB": 0, "structure_in_HSE06": {"point_group_within_0.04_Å": "3m", "in_words": "One C has 3 Si at 1.86 Å, and lies 0.73 Å from a site of Si, which in the perfect crystal has 4 neighbours at a mean 2.35 Å. One As has 3 Si at 2.38 Å, and lies on a site of Si, which in the perfect crystal has 4 neighbours at a mean 2.35 Å. The host's other largest moves are Si by 0.37 Å, Si by 0.37 Å and Si by 0.37 Å.", "nearest_atoms_Å": ["As -0.87 0.87 0.88", "C 0.87 -0.87 -0.88", "Si -0.57 -1.70 -1.70", "Si 1.70 0.57 -1.70", "Si 1.70 -1.70 0.57", "Si 0.38 2.31 2.31", "Si -2.30 2.31 -0.38", "Si -2.31 -0.38 2.31"]}, "Bader_charges_and_volumes_in_HSE06": "C -2.50 e and 19.9 Å³; As -0.96 e and 28.5 Å³", "elastic_dipole_eV": {"HSE06": [-10.1, -10.1, -10.1, 6.9, -6.9, -6.9], "DD-r²SCAN": [-10.0, -10.0, -10.0, 7.0, -7.0, -7.0], "r²SCAN": [-9.9, -9.9, -9.9, 6.9, -6.9, -6.9]}, "relaxation_volume_Å3": {"HSE06": -16.5, "DD-r²SCAN": -16.3, "r²SCAN": -16.5}, "relaxation_volume_with_the_Fermi_level_at_the_conduction_band_Å3": {"HSE06": -13.7, "DD-r²SCAN": -13.6, "r²SCAN": -13.6}, "slopes_of_the_formation_energy": {"meV_per_%_of_biaxial_strain": {"(0 0 1), (0 1 0), (1 0 0)": {"HSE06": 127, "DD-r²SCAN": 127, "r²SCAN": 126}}, "meV_per_%_of_strain_under_uniaxial_stress": {"[1 1 0], [1 0 1], [0 1 -1]": {"HSE06": 133, "DD-r²SCAN": 134, "r²SCAN": 132}, "[1 -1 0], [1 0 -1], [0 1 1]": {"HSE06": -14, "DD-r²SCAN": -15, "r²SCAN": -14}}}}], "levels": [{"transition": "(+1/0)", "above_the_valence_band_eV": {"HSE06": 0.67, "DD-r²SCAN": 0.5, "r²SCAN": 0.3}, "growth_of_its_distance_from_the_valence_band_meV_per_GPa": {"HSE06": 33, "DD-r²SCAN": 32, "r²SCAN": 30}, "growth_of_its_distance_from_the_conduction_band_meV_per_GPa": {"HSE06": -51, "DD-r²SCAN": -49, "r²SCAN": -48}}, {"transition": "(0/-1)", "above_the_valence_band_eV": {"HSE06": 0.89, "DD-r²SCAN": 0.87, "r²SCAN": 0.63}, "growth_of_its_distance_from_the_valence_band_meV_per_GPa": {"HSE06": -2, "DD-r²SCAN": -4, "r²SCAN": -4}, "growth_of_its_distance_from_the_conduction_band_meV_per_GPa": {"HSE06": -16, "DD-r²SCAN": -13, "r²SCAN": -13}}], "agreement_of_the_methods": "Each of the defect's volumes and slopes has 3 methods. Of the 17 that aren't close to zero, they agree on every sign, and their range is a median 4% of the largest size. They agree on the order of the charges' volumes. With r²SCAN in VASP at 600 eV, on the same lattice, elastic constants and k-points, the relaxation volume of the charge 0 is -15.5 Å³ against -15.8, which differs by 1% of the host's volume per atom. Its dipole's components change by up to 0.2 eV and its principal values by 0.2, of at most 14.8.", "series_in_HSE06": {"hydrostatic_pressure": {"volume_change_%": [-1.5, 0.0, 1.5], "pressure_GPa": [1.52, 0.0, -1.42], "band_gap_eV": [1.109, 1.136, 1.162], "charge_+1": {"change_in_formation_energy_meV": [-200, 0, 192], "the_same_at_the_conduction_band_meV": [-228, 0, 218], "mean_distance_from_C_to_its_3_nearest_Si_Å": [2.003, 2.015, 2.026], "mean_distance_from_As_to_its_1_nearest_C_Å": [2.101, 2.116, 2.131]}, "charge_0": {"change_in_formation_energy_meV": [-153, 0, 144], "mean_distance_from_C_to_its_3_nearest_Si_Å": [1.907, 1.915, 1.922], "mean_distance_from_As_to_its_3_nearest_Si_Å": [2.386, 2.394, 2.403]}, "charge_-1": {"change_in_formation_energy_meV": [-157, 0, 147], "mean_distance_from_C_to_its_3_nearest_Si_Å": [1.852, 1.859, 1.865], "mean_distance_from_As_to_its_3_nearest_Si_Å": [2.373, 2.381, 2.39]}, "(+1/0)_above_the_valence_band_eV": [0.716, 0.669, 0.621], "(0/-1)_above_the_valence_band_eV": [0.888, 0.892, 0.895]}, "biaxial_strain_on_(0 0 1)_unless_another_is_named": {"strain_%": [-2.0, -1.0, 0.0, 1.0, 2.0], "stress_GPa": [-3.92, -1.9, 0.0, 1.8, 3.49], "volume_change_per_unit_strain": 1.26, "band_gap_eV": [0.89, 1.015, 1.136, 0.965, 0.799], "rise_of_the_valence_top_beyond_its_mean_slope_meV": [97, 46, 0, 86, 169], "what_spin–orbit_coupling_would_add_to_that_rise_meV": [0, 0, 0, -14, -16], "charge_+1": {"change_in_formation_energy_meV": [-249, -123, 0, 246, 482], "the_same_at_the_conduction_band_meV": [-495, -244, 0, 75, 145], "mean_distance_from_C_to_its_3_nearest_Si_Å": [1.996, 2.005, 2.015, 2.024, 2.033], "mean_distance_from_As_to_its_1_nearest_C_Å": [2.092, 2.102, 2.116, 2.13, 2.142]}, "charge_0": {"change_in_formation_energy_meV": [-279, -132, 0, 117, 221], "mean_distance_from_C_to_its_3_nearest_Si_Å": [1.902, 1.908, 1.915, 1.921, 1.928], "mean_distance_from_As_to_its_3_nearest_Si_Å": [2.381, 2.387, 2.394, 2.402, 2.41]}, "charge_-1": {"change_in_formation_energy_meV": [-395, -184, 0, 32, 47], "mean_distance_from_C_to_its_3_nearest_Si_Å": [1.849, 1.854, 1.859, 1.864, 1.87], "mean_distance_from_As_to_its_3_nearest_Si_Å": [2.367, 2.374, 2.381, 2.39, 2.398]}, "(+1/0)_above_the_valence_band_eV": [0.64, 0.66, 0.669, 0.54, 0.409], "(0/-1)_above_the_valence_band_eV": [0.776, 0.84, 0.892, 0.806, 0.717]}, "uniaxial_stress_along_[1 1 0]_unless_another_is_named": {"strain_%": [-1.0, 0.0, 1.0], "stress_GPa": [-1.76, 0.0, 1.7], "volume_change_per_unit_strain": 0.59, "band_gap_eV": [1.027, 1.136, 1.048], "rise_of_the_valence_top_beyond_its_mean_slope_meV": [74, 0, 40], "what_spin–orbit_coupling_would_add_to_that_rise_meV": [-13, 0, -5], "charge_+1": {"direction": ["[1 -1 0]", null, "[1 1 0]"], "change_in_formation_energy_meV": [-9, 0, 110], "the_same_at_the_conduction_band_meV": [-118, 0, 22], "mean_distance_from_C_to_its_3_nearest_Si_Å": [2.008, 2.015, 2.017], "mean_distance_from_As_to_its_1_nearest_C_Å": [2.118, 2.116, 2.128]}, "charge_0": {"direction": ["[1 1 0]", null, "[1 -1 0]"], "change_in_formation_energy_meV": [-115, 0, -2], "mean_distance_from_C_to_its_3_nearest_Si_Å": [1.91, 1.915, 1.916], "mean_distance_from_As_to_its_3_nearest_Si_Å": [2.389, 2.394, 2.395]}, "charge_-1": {"direction": ["[1 1 0]", null, "[1 -1 0]"], "change_in_formation_energy_meV": [-210, 0, -60], "mean_distance_from_C_to_its_3_nearest_Si_Å": [1.855, 1.859, 1.86], "mean_distance_from_As_to_its_3_nearest_Si_Å": [2.376, 2.381, 2.384]}, "(+1/0)_above_the_valence_band_eV": [0.564, 0.669, 0.557], "(0/-1)_above_the_valence_band_eV": [0.797, 0.892, 0.833]}}, "run_times": ["HSE06 relaxation and search for lower states of the perfect supercell, in our DFT code (256 atoms): 30 s on one H200.", "HSE06 relaxation and search for lower states, in our DFT code, 3 runs (256 atoms): 45 to 49 s each on one H200.", "HSE06 relaxations and searches for lower states under strain of the perfect supercell, in our DFT code, 2 runs (256 atoms): 59 to 105 s each on one H100.", "HSE06 relaxations and searches for lower states under strain of the perfect supercell, in our DFT code, 2 runs (256 atoms): 61 to 65 s each on one H200.", "HSE06 relaxations and searches for lower states under strain, in our DFT code, 3 runs (256 atoms): 283 to 320 s each on one H200.", "DD-r²SCAN relaxation and search for lower states of the perfect supercell, in our DFT code (256 atoms): 47 s on one H200.", "DD-r²SCAN relaxation and search for lower states, in our DFT code, 3 runs (256 atoms): 59 to 73 s each on one H200.", "r²SCAN relaxation and search for lower states of the perfect supercell, in our DFT code (256 atoms): 158 s on 16 vCPUs (AMD EPYC).", "r²SCAN relaxation and search for lower states, in our DFT code, 3 runs (256 atoms): 215 to 776 s each on 16 vCPUs (AMD EPYC, Intel Xeon)."]}